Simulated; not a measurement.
{"material": "P-3m1 ZrTe₂(0001) on Fm-3m Li₂S(111)", "family": "metals on semiconductors and insulators", "design": {"substrate": "Li2S", "film": "ZrTe2", "fit": 1}, "method": "One abrupt interface between two stoichiometric slabs in vacuum, at 0 K, with the film strained to the substrate. Indices are on the axes of each space group's standard setting. Each crystal was relaxed beforehand in r²SCAN+rVV10 in VASP. The learned potential PET-MAD ranked its faces and endings, and with D3 chose the arrangement, and but for magnetic metals and some other magnets set the film's thinning and inner displacements and each slab's far face, which DFT holds as they are. r²SCAN+rVV10 in our DFT code (PAW, 480 eV, dipole correction) relaxed up to 6 Å on each side of the interface, and the same atoms of each slab alone, for up to three pairs of endings. The values are those of the pair with the highest work of separation less the cost of its two cuts, which is the potential's less what the bare slabs gain in DFT. Band edges are those of the unstrained bulk crystals in HSE06, plus any spin–orbit shift from r²SCAN in VASP, lined up by the atoms' potentials in each slab's middle, and followed to the interface along any field there.", "check_against_measurements": {"summary": "The barriers were compared with published measurements on 249 pairs, whatever face was measured and with a pair's two barriers related by its measured gap, and were 0.45 eV off for electrons and 0.53 for holes (root mean square), with the largest misses on wide gaps. Their differences between two substrates under one metal beat predicting none, though for electrons only narrowly without the gaps of over 5 eV, but those between two metals on one substrate didn't: they were 0.44 eV off against 0.38, though 70% of those measured at 0.2 eV or more had the right sign. The works were compared with those of 62 pairs, mostly from liquid drops on ceramics or glass and then raised by 28% (the median by which the solid metals' calculated surface energies exceed their liquids' measured surface tensions), and were 0.76 J/m² too high on average, most of all on nitrides, SiC and diamond, and their differences were worse than predicting none (1.04 against 0.54 J/m²). The dipole is unchecked. Where two metals' barriers were calculated to differ by 0.65 eV or more, the measured difference was typically a third of that, so a ranking of metals is the calculation's, and may not hold in real contacts. The 25 electron barriers that were calculated at 0.6 eV or less, with 1.5 eV or more for holes, were 0.5 eV too low on average. About a fifth of the library was added after this comparison: most of its magnets, ordered alloys and semimetals, every crystal of over 24 atoms, and those with Pr, Nd or a noble gas. Eleven electron barriers with those metals, seven of them Cr's, were then 0.77 eV off, or 0.43 without Cr on BN, which was 2.2 eV too low. Three more were stopped unfinished.", "properties": {"electron barrier": {"bar": "missed, with an error in a change of substrate of 0.63 eV, against a bar of 0.40 and 1.31 for predicting no change", "least_change_taken_as_resolved": "0.65 eV"}, "hole barrier": {"bar": "missed, with an error in a change of substrate of 0.80 eV, against a bar of 0.40 and 1.71 for predicting no change", "least_change_taken_as_resolved": "0.8 eV"}}, "failed": {"a barrier's change between two metals on one substrate": "an error of 0.44 eV, against a bar of 0.40 and 0.38 for predicting no change", "work of separation": "an error in a change of 1.04 J/m², against a bar of 0.45 and 0.54 for predicting no change"}}, "known_limit": "Against measurements of liquid metals on crystals with a gap, this method's works of separation did worse than predicting no change. They are those of ideal, clean faces, and can be many times the measured ones, above all on diamond, SiC and nitrides. Our DFT code often warns that a k-mesh, which is shifted off Γ, lacks the crystal's symmetry. For 107 bulk crystals with that warning, the HSE06 gaps were within 0.1 eV of VASP's. Its effect on the slabs is untested.", "warnings": ["Nothing tests how far the two crystals would react in time, or whether this interface could be grown. Other faces, endings or oxygen contents can give very different values."], "caution": "Some of these results are doubtful; see the notes after them.", "substrate": {"formula": "Li2S", "space_group": "Fm-3m", "lattice_lengths_A": [5.66, 5.66, 5.66], "face": "(111)", "cells_in_the_ending": 1, "outer_planes_before_relaxing": "Li, S at 0.8 Å, Li at 1.6 Å", "on_the_relaxed_bare_face": "each element's outermost atom lies at a depth of 0.0 Å for Li and 0.7 Å for S", "hse06_gap_eV": 4.32, "r2scan_rvv10_gap_without_spin_orbit_coupling_eV": 3.8, "spin_orbit_coupling_included": false, "bare_ionisation_energy_eV": 5.18, "bare_electron_affinity_eV": 0.86}, "film": {"formula": "ZrTe2", "space_group": "P-3m1", "lattice_lengths_A": [3.989, 3.989, 6.779], "face": "(0001)", "cells_in_the_ending": 1, "outer_planes_before_relaxing": "Te, Zr at 1.8 Å", "on_the_relaxed_bare_face": "each element's outermost atom lies at a depth of 0.0 Å for Te and 1.8 Å for Zr", "note": "The lattice lengths are the unstrained crystal's, and the bare levels the strained film's.", "bare_work_function_eV": 5.02}, "fit": "1 cell of ZrTe₂(0001) on 1 of Li₂S(111), with [1-210] along [10-1], in 13.9 Å² and 24 atoms; the film is strained by +0.3% and +0.3% in the plane and −0.3% along its normal", "values": {"electron_barrier_eV": 3.68, "hole_barrier_eV": 0.64, "work_of_separation_J_per_m2": 0.33, "shortest_distance_across_A": 3.41, "interface_dipole_eV": 0.48}, "standard_errors": {}, "definitions": {"electron_barrier_eV": "The substrate's conduction edge less the Fermi level.", "hole_barrier_eV": "The Fermi level less the substrate's valence edge.", "work_of_separation_J_per_m2": "The energy to part the interface into two relaxed slabs, with the film still strained.", "shortest_distance_across_A": "The shortest distance between an atom of the substrate and one of the film.", "interface_dipole_eV": "How far joining raises the film's levels against the substrate's, from where a common vacuum level puts them."}, "search": ["the learned potential PET-MAD, with D3's dispersion, relaxed 32 placings, and has a work of separation of 0.52 J/m² for this one", "Li₂S ends, before relaxing and in one cell of its face, in Li, S at 0.8 Å, Li at 1.6 Å", "ZrTe₂ ends, before relaxing and in one cell of its face, in Te, Zr at 1.8 Å"], "other_endings": [], "bonding": "shortest distance across 3.41 Å (Te–Li, the film's atom first); contacts within 1.17 times their covalent radii and 0.7 Å of both atoms' shortest: none", "structure": {"cell_A": [[4.002, 0.0, 0.0], [-2.001, 3.466, 0.0], [0.0, 0.0, 44.8]], "symbols": "Li S Li Li S Li Li S Li Li S Li Li S Li Li S Li Te Zr Te Te Zr Te", "substrate_atoms": 18, "positions_from_the_learned_potential_A": [[0.0, 0.0, 7.16], [2.0, 1.16, 7.82], [0.0, 2.31, 8.67], [2.0, 1.15, 10.28], [0.0, 2.31, 11.11], [4.0, -0.0, 11.91], [0.0, 2.31, 13.54], [4.0, -0.0, 14.36], [2.0, 1.16, 15.18], [4.0, -0.0, 16.81], [2.0, 1.16, 17.63], [0.0, 2.31, 18.44], [2.0, 1.16, 20.08], [-0.0, 2.31, 20.86], [2.0, 3.46, 21.71], [-0.01, 2.32, 23.35], [3.99, 0.01, 24.12], [1.99, 1.16, 24.96], [0.0, 0.03, 37.64], [2.01, 1.18, 35.87], [-0.0, 2.34, 34.12], [-0.0, 0.03, 30.88], [2.0, 1.17, 29.13], [-0.0, 2.33, 27.35]], "relaxed_positions_A": [[0.0, 0.0, 7.16], [2.0, 1.16, 7.82], [0.0, 2.31, 8.67], [2.0, 1.15, 10.28], [0.0, 2.31, 11.11], [4.0, 0.0, 11.91], [0.0, 2.31, 13.54], [4.0, 0.0, 14.36], [2.0, 1.16, 15.18], [4.0, 0.0, 16.81], [2.0, 1.16, 17.63], [0.0, 2.31, 18.44], [2.0, 1.16, 20.08], [-0.0, 2.31, 20.89], [2.0, 3.47, 21.71], [-0.0, 2.31, 23.34], [4.0, 0.0, 24.17], [2.0, 1.16, 24.91], [-0.01, 0.03, 37.67], [2.0, 1.17, 35.91], [-0.01, 2.34, 34.16], [-0.0, 0.02, 30.96], [2.0, 1.17, 29.2], [0.0, 2.33, 27.43]], "largest_force_eV_per_A": 0.011}, "notes_on_the_results": {"warnings": ["ZrTe₂ has few states at its Fermi level, which its faces, strain or doping can therefore move, and it's calculated without spin–orbit coupling."]}, "run_times": ["structure search with the learned potential PET-MAD and D3 (24 atoms): 79 s on 16 vCPUs (AMD EPYC).", "r²SCAN+rVV10 potentials and edges of a bulk crystal in our DFT code (3 atoms): 6 s on 16 vCPUs (AMD EPYC).", "HSE06 band edges of a bulk crystal in our DFT code (3 atoms): 5 s on 16 vCPUs (AMD EPYC).", "r²SCAN+rVV10 relaxation of a slab in our DFT code, 3 runs (6 to 24 atoms): 12 to 47 s each on 16 vCPUs (AMD EPYC, Intel Xeon).", "r²SCAN+rVV10 single point of a slab in our DFT code, 3 runs (6 to 24 atoms): 20 to 142 s each on 16 vCPUs (AMD EPYC, Intel Xeon)."]}